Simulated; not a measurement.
{"property": "how strain changes a point defect's energies", "host": "silicon", "formula": "Si", "defect": "As on a site of Si paired with S on a site of Si", "symbol": "As_Si–S_Si", "method": "Plane-wave PAW DFT, in a supercell of 256 sites with one k-point away from Γ, Gaussian smearing of 0.01 eV and no symmetry, at 0 K and without vibrations, dispersion or spin–orbit coupling. Each charge starts from its own lowest site, structure and spin, which a search of many sites, rebonded shapes and random moves had found in r²SCAN and HSE06, without strain and with an older build. HSE06 relaxed the atoms to 0.005 eV/Å without strain, and to 0.01 at each strain of the series. DD-r²SCAN and r²SCAN each moved the atoms again, without strain. Each method has its own lattice and elastic constants, and its cutoff's middle is 390 eV in HSE06, 450 eV in DD-r²SCAN and 450 eV in r²SCAN. DD-r²SCAN is a dielectric-dependent global hybrid on r²SCAN, whose 8.5% of exact exchange is the inverse of r²SCAN's optical permittivity. G₀W₀ gives only the slope of the host's gap, on r²SCAN's orbitals and lattice and among 6×6×6 k-points, and warned that its gap or screening isn't converged. Each relaxed cell was searched for lower electronic states, with an open shell's net spin held. A strained one starts from the unstrained structure and magnetic order, so another form may come lower under strain. Dipoles come from the stress less the perfect supercell's, averaged over the defect's own symmetry. Charged formation energies have Kumagai and Oba's correction, with r²SCAN's static permittivity and its slope in the strain. Their dipoles take the band edge's own slope, in place of the program's estimated offset.", "known_error": "Against measurements, and as a share of their mean size, HSE06 missed the volumes of 12 dopants in Si, Ge, GaAs and diamond by 20% on average, the pressure shifts of 16 levels in Si, Ge, GaAs and InP by 19%, and the traceless dipoles of 6 defects in Si and diamond by 26%, with every clear sign right. Most of those levels' shifts are largely the band's own. No other host was checked, and so no oxide or nitride.", "definitions": "Strain and stress are positive in tension. The conventional cell's a lies along x and its b in the plane of x and y, and tensors are listed as xx, yy, zz, yz, xz and xy. The elastic dipole is minus the formation energy's slope in the strain, with the atoms' chemical potentials fixed. The relaxation volume is that energy's slope in the pressure, where 1 Å³ is 6.24 meV/GPa. It's the crystal's change of volume at a fixed number of sites. An atom's listed neighbours are only its nearest, and may leave out bonds that are over about a tenth longer. A charged defect's values depend on where its electrons go, and have the Fermi level tied to the valence band's top unless they name the conduction band. Where a strain splits either edge, dipoles and slopes take its mean, while the series takes the highest valence state and the lowest conduction one. Under biaxial strain the crystal is a film on the named plane with a free face, and under uniaxial stress a bar along the named direction with free sides, both by linear elasticity. Slopes are for the printed orientation under each equivalent plane or direction. The series takes at each sign the one that lowers the energy most, as if the defect could turn. Each charge is oriented and turned by itself, so the difference of two charges' printed slopes needn't be a level's.", "notes": [], "host_crystal": {"space_group": "Fd-3m", "a_b_c_Å": {"HSE06": [5.439, 5.439, 5.439], "DD-r²SCAN": [5.438, 5.438, 5.438], "r²SCAN": [5.444, 5.444, 5.444]}, "volume_per_atom_Å3": {"HSE06": 20.11, "DD-r²SCAN": 20.1, "r²SCAN": 20.17}, "bulk_modulus_GPa": {"HSE06": 98, "DD-r²SCAN": 99, "r²SCAN": 97}, "elastic_constants_in_HSE06_GPa": {"C11": 169, "C12": 63, "C44": 81}, "band_gap_eV": {"HSE06": 1.14, "DD-r²SCAN": 1.13, "r²SCAN": 0.77}, "gap_under_pressure_meV_per_GPa": {"HSE06": -17.8, "DD-r²SCAN": -17.0, "r²SCAN": -17.7, "G₀W₀": -15.4}, "dipole_to_add_per_unit_charge_for_the_conduction_band_in_HSE06_eV": [-1.7, -1.7, -1.7, 0.0, 0.0, 0.0]}, "states": [{"charge": 1, "net_spin_μB": 0, "structure_in_HSE06": {"point_group_within_0.04_Å": "3m", "in_words": "One S has 3 Si at 2.27 Å, and lies 0.74 Å from a site of Si, which in the perfect crystal has 4 neighbours at a mean 2.35 Å. One As has 3 Si at 2.37 Å, and lies on a site of Si, which in the perfect crystal has 4 neighbours at a mean 2.35 Å.", "nearest_atoms_Å": ["As -0.90 0.90 0.90", "S 0.90 -0.90 -0.90", "Si -0.85 -1.93 -1.93", "Si 1.93 0.85 -1.93", "Si 1.93 -1.93 0.85", "Si 0.40 2.30 2.30", "Si -2.30 2.30 -0.40", "Si -2.30 -0.40 2.30"]}, "Bader_charges_and_volumes_in_HSE06": "S -1.40 e and 25.7 Å³; As -1.11 e and 29.7 Å³", "elastic_dipole_eV": {"HSE06": [2.1, 2.1, 2.1, 5.6, -5.6, -5.6], "DD-r²SCAN": [2.2, 2.2, 2.2, 5.7, -5.7, -5.7], "r²SCAN": [2.2, 2.2, 2.2, 5.6, -5.6, -5.6]}, "relaxation_volume_Å3": {"HSE06": 3.5, "DD-r²SCAN": 3.6, "r²SCAN": 3.7}, "relaxation_volume_with_the_Fermi_level_at_the_conduction_band_Å3": {"HSE06": 0.6, "DD-r²SCAN": 0.8, "r²SCAN": 0.9}, "slopes_of_the_formation_energy": {"meV_per_%_of_biaxial_strain": {"(0 0 1), (0 1 0), (1 0 0)": {"HSE06": -27, "DD-r²SCAN": -28, "r²SCAN": -28}}, "meV_per_%_of_strain_under_uniaxial_stress": {"[1 1 0], [1 0 1], [0 1 -1]": {"HSE06": 47, "DD-r²SCAN": 47, "r²SCAN": 46}, "[1 -1 0], [1 0 -1], [0 1 1]": {"HSE06": -72, "DD-r²SCAN": -74, "r²SCAN": -73}}}}, {"charge": 0, "net_spin_μB": 1, "structure_in_HSE06": {"point_group_within_0.04_Å": "3m", "in_words": "One As has 3 Si at 2.37 Å, and lies on a site of Si, which in the perfect crystal has 4 neighbours at a mean 2.35 Å. One S has 3 Si at 2.30 Å, and lies 0.75 Å from a site of Si, which in the perfect crystal has 4 neighbours at a mean 2.35 Å.", "nearest_atoms_Å": ["As -0.90 0.90 0.90", "S 0.90 -0.90 -0.90", "Si 1.92 0.89 -1.92", "Si 1.92 -1.92 0.89", "Si -0.89 -1.92 -1.92", "Si -2.30 -0.40 2.30", "Si -2.30 2.30 -0.40", "Si 0.40 2.30 2.30"]}, "Bader_charges_and_volumes_in_HSE06": "As -1.07 e and 29.5 Å³; S -1.33 e and 25.5 Å³", "elastic_dipole_eV": {"HSE06": [1.3, 1.3, 1.3, 3.9, -3.9, -3.9], "DD-r²SCAN": [1.4, 1.4, 1.4, 4.0, -4.0, -4.0], "r²SCAN": [1.4, 1.4, 1.4, 3.9, -3.9, -3.9]}, "relaxation_volume_Å3": {"HSE06": 2.1, "DD-r²SCAN": 2.3, "r²SCAN": 2.3}, "slopes_of_the_formation_energy": {"meV_per_%_of_biaxial_strain": {"(0 0 1), (0 1 0), (1 0 0)": {"HSE06": -16, "DD-r²SCAN": -18, "r²SCAN": -18}}, "meV_per_%_of_strain_under_uniaxial_stress": {"[1 1 0], [1 0 1], [0 1 -1]": {"HSE06": 34, "DD-r²SCAN": 34, "r²SCAN": 33}, "[1 -1 0], [1 0 -1], [0 1 1]": {"HSE06": -49, "DD-r²SCAN": -51, "r²SCAN": -50}}}}], "levels": [{"transition": "(+1/0)", "above_the_valence_band_eV": {"HSE06": 1.05, "DD-r²SCAN": 0.96, "r²SCAN": 0.7}, "growth_of_its_distance_from_the_valence_band_meV_per_GPa": {"HSE06": -9, "DD-r²SCAN": -8, "r²SCAN": -9}, "growth_of_its_distance_from_the_conduction_band_meV_per_GPa": {"HSE06": -9, "DD-r²SCAN": -9, "r²SCAN": -9}}], "agreement_of_the_methods": "Each of the defect's volumes and slopes has 3 methods. Of the 11 that aren't close to zero, they agree on every sign, and their range is a median 5% of the largest size. They agree on the order of the charges' volumes.", "series_in_HSE06": {"hydrostatic_pressure": {"volume_change_%": [-1.5, 0.0, 1.5], "pressure_GPa": [1.52, 0.0, -1.42], "band_gap_eV": [1.109, 1.136, 1.162], "charge_+1": {"change_in_formation_energy_meV": [31, 0, -34], "the_same_at_the_conduction_band_meV": [4, 0, -8], "mean_distance_from_S_to_its_3_nearest_Si_Å": [2.26, 2.271, 2.282], "mean_distance_from_As_to_its_3_nearest_Si_Å": [2.359, 2.368, 2.378]}, "charge_0": {"change_in_formation_energy_meV": [17, 0, -22], "mean_distance_from_As_to_its_3_nearest_Si_Å": [2.361, 2.371, 2.38], "mean_distance_from_S_to_its_3_nearest_Si_Å": [2.286, 2.299, 2.312]}, "(+1/0)_above_the_valence_band_eV": [1.033, 1.047, 1.059]}, "biaxial_strain_on_(0 0 1)_unless_another_is_named": {"strain_%": [-2.0, -1.0, 0.0, 1.0, 2.0], "stress_GPa": [-3.92, -1.9, 0.0, 1.8, 3.49], "volume_change_per_unit_strain": 1.26, "band_gap_eV": [0.89, 1.015, 1.136, 0.965, 0.799], "rise_of_the_valence_top_beyond_its_mean_slope_meV": [97, 46, 0, 86, 169], "what_spin–orbit_coupling_would_add_to_that_rise_meV": [0, 0, 0, -14, -16], "charge_+1": {"change_in_formation_energy_meV": [117, 65, 0, 51, 85], "the_same_at_the_conduction_band_meV": [-129, -56, 0, -120, -252], "mean_distance_from_S_to_its_3_nearest_Si_Å": [2.253, 2.262, 2.271, 2.281, 2.291], "mean_distance_from_As_to_its_3_nearest_Si_Å": [2.353, 2.36, 2.368, 2.376, 2.385]}, "charge_0": {"change_in_formation_energy_meV": [-57, -10, 0, -45, -131], "mean_distance_from_As_to_its_3_nearest_Si_Å": [2.357, 2.363, 2.371, 2.379, 2.387], "mean_distance_from_S_to_its_3_nearest_Si_Å": [2.276, 2.286, 2.299, 2.307, 2.313]}, "(+1/0)_above_the_valence_band_eV": [0.873, 0.972, 1.047, 0.952, 0.831], "notes": ["At +2%, (+1/0) lies in the conduction band, so the charge 0 isn't stable in the gap there, though the supercell holds it."]}, "uniaxial_stress_along_[1 1 0]_unless_another_is_named": {"strain_%": [-1.0, 0.0, 1.0], "stress_GPa": [-1.76, 0.0, 1.7], "volume_change_per_unit_strain": 0.59, "band_gap_eV": [1.027, 1.136, 1.048], "rise_of_the_valence_top_beyond_its_mean_slope_meV": [74, 0, 40], "what_spin–orbit_coupling_would_add_to_that_rise_meV": [-13, 0, -5], "charge_+1": {"direction": ["[1 1 0]", null, "[1 -1 0]"], "change_in_formation_energy_meV": [25, 0, -38], "the_same_at_the_conduction_band_meV": [-84, 0, -126], "mean_distance_from_S_to_its_3_nearest_Si_Å": [2.264, 2.271, 2.273], "mean_distance_from_As_to_its_3_nearest_Si_Å": [2.363, 2.368, 2.369]}, "charge_0": {"direction": ["[1 1 0]", null, "[1 -1 0]"], "change_in_formation_energy_meV": [-50, 0, -56], "mean_distance_from_As_to_its_3_nearest_Si_Å": [2.365, 2.371, 2.373], "mean_distance_from_S_to_its_3_nearest_Si_Å": [2.291, 2.299, 2.301]}, "(+1/0)_above_the_valence_band_eV": [0.972, 1.047, 1.03]}}, "run_times": ["HSE06 relaxation and search for lower states of the perfect supercell, in the DFT code (256 atoms): 30 s on one H200.", "HSE06 relaxation and search for lower states, in the DFT code, 2 runs (256 atoms): 50 to 51 s each on one H100.", "HSE06 relaxations and searches for lower states under strain of the perfect supercell, in the DFT code, 2 runs (256 atoms): 59 to 105 s each on one H100.", "HSE06 relaxations and searches for lower states under strain of the perfect supercell, in the DFT code, 2 runs (256 atoms): 61 to 65 s each on one H200.", "HSE06 relaxations and searches for lower states under strain, in the DFT code, 2 runs (256 atoms): 283 to 303 s each on one H100.", "DD-r²SCAN relaxation and search for lower states of the perfect supercell, in the DFT code (256 atoms): 47 s on one H200.", "DD-r²SCAN relaxation and search for lower states, in the DFT code, 2 runs (256 atoms): 58 to 78 s each on one H100.", "r²SCAN relaxation and search for lower states of the perfect supercell, in the DFT code (256 atoms): 158 s on 16 vCPUs (AMD EPYC).", "r²SCAN relaxation and search for lower states, in the DFT code, 2 runs (256 atoms): 161 to 881 s each on 16 vCPUs (AMD EPYC, Intel Xeon)."]}